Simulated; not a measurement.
{"formula": "Ba2HOAt", "space_group": "C2/m", "property": "phonon spectrum", "method": {"name": "harmonic phonons by finite displacements in r²SCAN+rVV10", "program": "The DFT code for the forces and phonopy 4.13 for the interpolation, with our own scripts for the force constants and sums", "known_error": "In our tests of r²SCAN on insulators without moments, the highest optical frequency at Γ, without any longitudinal shift, was typically 1.3% from the measured one (91 crystals) and the entropy at 298 K 1.2% (62), with nine in ten within about 6 and 4%, but one soft polar mode was 30% too low."}, "notes": ["The force constants are from frozen waves at 6 distinct wavevectors, on a superlattice that is at least 8 Å across.", "The LO–TO splitting is from Born charges and ε∞ found by perturbation theory with r²SCAN.", "The optical frequencies at Γ are without the shift of the longitudinal modes.", "On a superlattice under 10 Å across the displacements may be off by 5% or more, since it has few of the long waves on which they rest.", "The sums over the modes are given whether or not the crystal survives to each temperature, and leave out anharmonicity and thermal expansion.", "An instability between the calculated wavevectors could be missed, as could a weak one to a uniform strain.", "The Debye temperature is that of a Debye spectrum with the same mean frequency, and can lie far from the usual one, which rests on the sound waves.", "The dispersion's lines are in the reciprocal axes of the conventional cell, and run from Γ up to the wave that doubles the primitive cell. A point with * is interpolated, which is least sure for the lowest branches, and can make a real mode imaginary. At ζ = 0 the longitudinal modes have their shift for that direction. On a superlattice under 10 Å across, a low mode with * can be off by half or more, as one was in our test of HfVGe.", "Wavevectors q are in the reciprocal axes of the conventional cell.", "The vibrations are calculated without spin–orbit coupling, which can shift them with such heavy atoms.", "The remaining notes are on the crystal's structure and ground state.", "Nearly all the compounds of At from which the hull is built are copies of like elements' compounds, so a missing competing phase is likelier than usual.", "Spin–orbit coupling, left out unless a result names it, is strong in At. In our r²SCAN tests it raised four astatides' formation energies by 0.2 eV per At atom, lowered KAtF₄'s by as much, and narrowed the astatides' gaps by up to 0.9 eV.", "The gap in r²SCAN+rVV10 is typically 20 to 30% too narrow, by our tests.", "With spin–orbit coupling a gap in r²SCAN+rVV10 is usually too narrow, so it needn't be nearer the real one than the gap without."], "structure": {"cell": {"a": 14.202, "b": 4.369, "c": 10.648, "beta": 118.87}, "sites": [["Ba", "4i", 0.0378, 0, 0.3017], ["Ba", "4i", 0.3514, 0, 0.9447], ["O", "4i", 0.4672, 0, 0.8248], ["H", "4i", 0.1511, 0, 0.9292], ["At", "4i", 0.3297, 0, 0.3625]], "relaxed_in": "r²SCAN+rVV10", "starting_structure": "a guess, made by putting other elements into another crystal's structure, with its cell estimated from like compounds, by learned potentials and a fit to DFT's volumes"}, "values": {"has_imaginary_modes": false, "highest_frequency_cm-1": 967, "optical_frequencies_at_gamma_cm-1": [31, 37, 45, 51, 53, 54, 60, 68, 77, 84, 86, 88, 112, 133, 154, 212, 226, 252, 294, 329, 358, 699, 747, 793, 823, 896, 909], "highest_longitudinal_frequency_at_gamma_cm-1": 952, "frequencies_at_zone_boundary_cm-1": {"q = (0, 0, 1/2)": [22, 26, 27, 35, 44, 46, 47, 50, 51, 56, 64, 79, 84, 85, 87, 115, 131, 154, 211, 226, 253, 310, 344, 364, 698, 748, 828, 859, 896, 909], "q = (1, 0, 1/2)": [27, 28, 29, 34, 41, 42, 50, 55, 56, 65, 73, 74, 82, 88, 92, 106, 137, 147, 212, 226, 258, 297, 345, 395, 688, 776, 816, 830, 895, 910], "q = (1, 0, 0)": [34, 36, 38, 40, 41, 45, 46, 49, 50, 60, 73, 74, 87, 88, 95, 105, 132, 146, 212, 226, 255, 310, 349, 370, 688, 784, 809, 840, 895, 910], "q = (1/2, 1/2, 1/2)": [35, 38, 50, 53, 53, 56, 61, 63, 70, 77, 80, 89, 94, 102, 115, 126, 139, 148, 250, 254, 302, 303, 316, 328, 649, 653, 793, 796, 950, 964], "q = (1/2, 1/2, 0)": [35, 37, 44, 54, 56, 59, 62, 63, 69, 78, 82, 86, 92, 103, 120, 127, 134, 149, 248, 253, 301, 304, 317, 326, 650, 652, 794, 795, 950, 965]}, "dispersion_cm-1": {"(ζ, 0, 0)": {"ζ = 0": [0, 0, 0, 31, 37, 49, 51, 53, 54, 60, 74, 77, 84, 86, 89, 112, 133, 154, 212, 226, 252, 310, 358, 374, 699, 751, 823, 847, 896, 909], "ζ = 1/2*": [19, 23, 34, 38, 39, 49, 50, 50, 53, 55, 72, 75, 86, 87, 88, 112, 132, 150, 212, 226, 253, 310, 353, 372, 690, 771, 817, 843, 895, 909], "ζ = 1": [34, 36, 38, 40, 41, 45, 46, 49, 50, 60, 73, 74, 87, 88, 95, 105, 132, 146, 212, 226, 255, 310, 349, 370, 688, 784, 809, 840, 895, 910]}, "(0, ζ, 0)": {"ζ = 0": [0, 0, 0, 31, 37, 45, 51, 54, 59, 60, 68, 77, 86, 86, 88, 112, 133, 154, 212, 252, 294, 308, 329, 358, 699, 747, 793, 823, 909, 952], "ζ = 1/2*": [35, 37, 48, 52, 53, 59, 62, 65, 67, 78, 78, 90, 91, 109, 113, 129, 134, 149, 248, 253, 304, 306, 313, 325, 649, 653, 794, 795, 951, 964], "ζ = 1": [34, 36, 38, 40, 41, 45, 46, 49, 50, 60, 73, 74, 87, 88, 95, 105, 132, 146, 212, 226, 255, 310, 349, 370, 688, 784, 809, 840, 895, 910]}, "(0, 0, ζ)": {"ζ = 0": [0, 0, 0, 31, 37, 46, 51, 53, 54, 60, 77, 77, 84, 86, 88, 112, 133, 154, 212, 226, 252, 311, 352, 358, 699, 753, 823, 860, 896, 909], "ζ = 1/4*": [13, 16, 25, 32, 38, 45, 46, 53, 56, 60, 69, 78, 85, 85, 88, 114, 132, 154, 211, 226, 253, 311, 347, 361, 698, 751, 826, 859, 896, 909], "ζ = 1/2": [22, 26, 27, 35, 44, 46, 47, 50, 51, 56, 64, 79, 84, 85, 87, 115, 131, 154, 211, 226, 253, 310, 344, 364, 698, 748, 828, 859, 896, 909]}}, "density_of_states": {"bin_width_cm-1": 50, "percent_of_modes": [17, 30, 13, 0, 2, 8, 8, 1, 0, 0, 0, 0, 1, 4, 1, 4, 4, 0, 4, 2]}, "mean_frequency_cm-1": 265, "mean_frequency_by_element_cm-1": {"Ba": 94, "O": 285, "H": 805, "At": 48}, "debye_temperature_of_the_mean_frequency_K": 508, "widest_gap_cm-1": 244, "branch_groups": [{"branches": 18, "range_cm-1": [0, 154], "kinetic_energy_percent": {"Ba": 65, "At": 33}}, {"branches": 6, "range_cm-1": [211, 401], "kinetic_energy_percent": {"O": 95}}, {"branches": 4, "range_cm-1": [645, 863], "kinetic_energy_percent": {"H": 99}}, {"branches": 2, "range_cm-1": [895, 967], "kinetic_energy_percent": {"H": 99}}], "zero_point_energy_meV_per_atom": 49.3, "vibrational_free_energy_meV_per_atom": {"50 K": 48, "100 K": 41, "200 K": 17, "298 K": -16, "600 K": -156, "1000 K": -398}, "vibrational_entropy_J_per_K_mol_atoms": {"50 K": 8.0, "100 K": 16.8, "200 K": 28.4, "298 K": 36.3, "600 K": 51.8, "1000 K": 64.0}, "isochoric_heat_capacity_J_per_K_mol_atoms": {"50 K": 10.4, "100 K": 14.9, "200 K": 18.6, "298 K": 20.6, "600 K": 23.4, "1000 K": 24.3}, "isochoric_specific_heat_at_298_K_J_per_g_K": 0.206, "mean_on_site_force_constant_N_per_m": {"Ba": 94, "O": 82, "H": 39, "At": 31}, "rms_displacement_along_one_axis_at_298_K_Å": {"Ba": 0.115, "O": 0.121, "H": 0.178, "At": 0.143}, "rms_displacement_along_one_axis_at_0_K_Å": {"Ba": 0.041, "O": 0.066, "H": 0.149, "At": 0.043}, "rms_displacement_by_axis_at_298_K_Å": {"Ba": {"a": 0.12, "b": 0.11, "c": 0.12}, "O": {"a": 0.122, "b": 0.119, "c": 0.123}, "H": {"a": 0.179, "b": 0.165, "c": 0.196}, "At": {"a": 0.161, "b": 0.134, "c": 0.155}}}, "ground_state": {"method": "r²SCAN+rVV10", "program": "dft", "energy_above_hull_meV_per_atom": 0, "magnetic_order": "none"}, "notes_on_the_results": {"notes": ["The zone's boundary is listed only where a wave doubles the cell. The softest mode there has 67% of its kinetic energy on Ba and 29% on At, and moves the atoms mostly along a."]}, "run_times": {"this_property": ["r²SCAN+rVV10 single point, 21 runs (10 atoms, 64 k-points): 4.0 to 6.1 min each on 4 vCPUs (Intel Xeon), summing to 1.9 h.", "r²SCAN+rVV10 single point, 62 runs (20 atoms, 32 k-points): 82 s to 10 min each on 16 vCPUs, summing to 3.5 h.", "r²SCAN DFPT permittivity and Born charges with their ground state (10 atoms, 36 k-points, 48-point k-mesh for the field's response in a reduced basis, 240-point k-mesh for the sum of the electric susceptibility): 2.0 min on 16 vCPUs (Intel Xeon).", "phonopy, phonon spectrum and thermal properties from given force constants (10 atoms): 3 s on 4 vCPUs (AMD EPYC).", "phonopy, phonon density of states from given force constants (10 atoms): 2 s on 4 vCPUs (AMD EPYC).", "phonopy, phonon dispersion from given force constants (10 atoms): 1 s on 4 vCPUs (AMD EPYC).", "Together these used 63 vCPU-hours."]}}